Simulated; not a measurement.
{"formula": "Cu3Ga4Se8", "space_group": "P-4", "property": "plasma frequency and Fermi velocity", "method": {"name": "r²SCAN", "program": "The DFT code and BoltzTraP2 26.3.1", "known_error": "In our tests on 28 metals, its plasma frequencies missed the measured ones by 13% in the median and were mostly too high, most of all in the magnets Fe and FeSn, at 1.7 and 2.6 times the measured."}, "notes": ["BoltzTraP2 interpolated the bands from 657 irreducible k-points. The sums over the Fermi surface are at 300 K, without spin–orbit coupling. The plasma frequency is Drude's, unscreened. All electrons are taken to have one mean free path λ, which isn't calculated. Correlations that make electrons heavier are left out."], "values": {"plasma_frequency_eV": 1.82, "rms_fermi_velocity_1e5_m_per_s": 2.47, "resistivity_times_mean_free_path_1e-16_ohm_m2": 39.1, "lowest_plasma_frequency_eV": 1.62, "highest_plasma_frequency_eV": 1.9, "resistivity_times_mean_free_path_along_best_axis_1e-16_ohm_m2": 35.8, "resistivity_times_mean_free_path_along_worst_axis_1e-16_ohm_m2": 48.3}, "structure": {"cell": {"a": 5.569, "c": 10.948}, "sites": [["Cu", "1a", 0, 0, 0], ["Cu", "2g", 0, 0.5, 0.2577], ["Ga", "1b", 0, 0, 0.5], ["Ga", "1c", 0.5, 0.5, 0], ["Ga", "2g", 0, 0.5, 0.7407], ["Se", "4h", 0.2446, 0.2499, 0.1272], ["Se", "4h", 0.2592, 0.7382, 0.382]], "relaxed_in": "r²SCAN", "starting_structure": "a guess, made by putting other elements into another crystal's structure, and relaxing or resizing it with learned potentials"}, "ground_state": {"method": "r²SCAN", "program": "dft", "energy_above_hull_meV_per_atom": 8, "magnetic_order": "none"}, "notes_on_the_results": {"notes": ["The plasma frequency is 1.90 eV in the ab plane and 1.62 along c, with a root mean square of 1.82. On their own k-mesh, these sums have 0.47 states per eV and atom at the Fermi level.", "The resistivity times λ is 35.8 × 10⁻¹⁶ Ω m² in the ab plane and 48.3 along c, with a harmonic mean of 39.1."]}, "run_times": {"this_property": ["r²SCAN single point with band energies, 7 runs (15 atoms, 128 k-points): from 14 s (bands at 40 k-points) to 2.0 min (bands at 657 k-points) on 16 vCPUs (AMD EPYC), summing to 6.8 min.", "BoltzTraP2, band interpolation and Boltzmann transport, 4 runs (15 atoms, 6 bands): from 3 s (40 irreducible k-points) to 8 s (657 irreducible k-points) on 4 vCPUs (Intel Xeon), summing to 17 s.", "Together these used 1.8 vCPU-hours."]}}